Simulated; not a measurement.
{"property": "energy of slip along a plane", "host": "AuAl2", "host_structure": "fluorite-type", "slip": "slip by 1/2[1 -1 0] on (1 1 1)", "series": ["The slip by 1/2[1 -1 0] on (1 1 1) in fluorite-type crystals", "Slip in fluorite-type AuAl2"], "definition": "It's the generalised stacking-fault energy: the excess over the perfect crystal, for each unit of area, as the crystal above a plane slips on that below. Its highest value is the unstable fault energy, and isn't a dislocation's Peierls barrier. On the straight path the atoms and the cell relax only along the normal. Its second half mirrors its first. On the free path they also relax sideways, at right angles to the vector. No atom relaxes along the vector, and the plane keeps its smallest cell, so a lower route may exist. Where the plane has unlike gaps between its layers of atoms, the curve is for one of them, which the structure shows.", "method": "r²SCAN, with plane waves and PAW, in a leaning periodic cell of 18 atoms with no vacuum, and one slip plane in its 21 Å. The learned potential PET-MAD mapped 165 shifts, up to 1.5 Å to either side of the straight path. Its lowest route gave the free path's starts. The plane waves faded out smoothly about a cutoff of 420 eV, with Gaussian smearing of 0.2 eV, and energies are taken to zero width. It was relaxed on 8×8×2 (generalised) k-points, and its energy is on 13×13×2 (generalised). The DFT code's search for lower electronic states ran on each final structure, and included magnetic ones. PBEsol, RPBE and LDA repeated the highest points as single points on r²SCAN's structures, at 330, 330 and 330 eV. The structures were scaled by 0.999 for PBEsol, 1.014 for RPBE and 0.991 for LDA, which brings the pure host to that functional's own volume. There is no spin–orbit coupling, and no vibration or temperature. Neighbours are listed out to 3.18 Å, or to 1.22 times the nearest one's distance if that is more.", "known_errors": "The energy of slip hasn't been checked against measurements. Cells half as long again moved six curves' tops by 0.3% on average. A search on a wider grid, with about four times the points, found no lower unbroken path for any of 20 curves drawn at random.", "geometry_r2SCAN": {"vector_in_the_printed_cells_ang": [2.126, -3.682, 0.0], "its_length_ang": 4.251, "gap_between_the_atomic_planes_ang": 1.736}, "straight_path": {"highest_energy_mJ_per_m2": {"r2SCAN": 1361, "PBEsol": 1314, "RPBE": 1082, "LDA": 1377}, "agreement": "The methods agree on the sign. They span 295, or 23% of their mean size.", "its_share_of_the_vector": 0.5, "steepest_slope_r2SCAN_GPa": 10.44, "curve_r2SCAN": {"share_of_the_vector": [0.062, 0.125, 0.188, 0.25, 0.312, 0.375, 0.438, 0.5], "energy_mJ_per_m2": [43.4, 174, 381, 642, 917, 1159, 1309, 1361], "restoring_stress_GPa": [3.37, 6.55, 9.1, 10.41, 10.0, 7.64, 2.9, 0.0], "expansion_along_the_normal_ang": [-0.02, -0.05, -0.08, -0.1, -0.1, -0.02, 0.21, 0.32], "shortest_distance_across_the_plane_ang": ["Al–Au 2.62", "Al–Au 2.67", "Al–Al 2.62", "Al–Al 2.57", "Al–Al 2.56", "Al–Al 2.58", "Al–Al 2.63", "Al–Al 2.65"]}, "at_the_highest_point_r2SCAN": {"on_the_coarser_mesh_mJ_per_m2": 1358, "nearest_inequivalent_atoms": [{"element": "Au", "height_ang": -5.35, "neighbours_ang": "3 Al at 2.584, 4 Al at 2.611, 1 Al at 2.620", "bader_charge_e": -3.84}, {"element": "Al", "height_ang": -4.54, "neighbours_ang": "3 Au at 2.584, 1 Au at 2.595, 3 Al at 2.985, 3 Al at 3.046", "bader_charge_e": 1.93}, {"element": "Al", "height_ang": -2.73, "neighbours_ang": "3 Au at 2.579, 1 Au at 2.612, 3 Al at 2.910, 3 Al at 3.046", "bader_charge_e": 1.92}, {"element": "Au", "height_ang": -1.94, "neighbours_ang": "3 Al at 2.573, 3 Al at 2.579, 1 Al at 2.595", "bader_charge_e": -3.3}, {"element": "Al", "height_ang": -1.17, "neighbours_ang": "3 Au at 2.573, 1 Al at 2.646, 3 Al at 2.910", "bader_charge_e": 1.4}], "cell_ang": [[4.251, 0.0, 0.0], [2.126, 3.682, 0.0], [-1.063, 1.841, 21.147]], "atoms_ang": ["Al 2.126 3.682 0.766", "Au 2.126 1.227 1.638", "Al 4.251 2.455 2.508", "Al 2.126 1.227 4.237", "Au 4.251 2.455 5.127", "Al 2.126 3.682 5.936", "Al 4.251 2.455 7.740", "Au 2.126 3.682 8.531", "Al 2.126 1.227 9.303", "Al 3.189 1.841 11.647", "Au 1.063 3.068 12.418", "Al 3.189 4.295 13.210", "Al 1.063 3.068 15.013", "Au 3.189 4.295 15.822", "Al 3.189 1.841 16.713", "Al 3.189 4.295 18.442", "Au 3.189 1.841 19.311", "Al 1.063 3.068 20.183"]}}, "free_path": "It leapt 2.9 Å sideways between two points, past a ridge that wasn't calculated, so it gives no barrier.", "perfect_crystal_r2SCAN": {"space_group": "Fm-3m (225)", "unstrained_cell_to_which_the_indices_refer": {"a_ang": 6.012, "b_ang": 6.012, "c_ang": 6.012, "alpha": 90.0, "beta": 90.0, "gamma": 90.0}, "bulk_modulus_at_fixed_shape_and_sites_GPa": 118, "atoms": [{"element": "Al", "neighbours_ang": "4 Au at 2.603, 6 Al at 3.006", "bader_charge_e": 1.91}, {"element": "Au", "neighbours_ang": "8 Al at 2.603", "bader_charge_e": -3.81}]}, "run_times": ["r²SCAN relaxation of the perfect crystal, in the DFT code (3 atoms): 17 s on 8 vCPUs (AMD EPYC).", "a search of paths of slip on the learned potential PET-MAD (12 atoms): 21 s on 16 vCPUs (Intel Xeon).", "r²SCAN single points of the perfect crystal, in the DFT code (18 atoms): 49 s on 8 vCPUs (AMD EPYC).", "r²SCAN relaxations and single points along a slip, in the DFT code, 3 runs (18 atoms): 159 to 1,834 s each on 16 vCPUs (AMD EPYC).", "PBEsol search for the perfect crystal's volume, in the DFT code (3 atoms): 4 s on 8 vCPUs (AMD EPYC).", "PBEsol single points on r²SCAN's structures, in the DFT code (18 atoms): 80 s on 16 vCPUs (AMD EPYC).", "RPBE search for the perfect crystal's volume, in the DFT code (3 atoms): 8 s on 8 vCPUs (AMD EPYC).", "RPBE single points on r²SCAN's structures, in the DFT code (18 atoms): 65 s on 16 vCPUs (AMD EPYC).", "LDA search for the perfect crystal's volume, in the DFT code (3 atoms): 8 s on 8 vCPUs (AMD EPYC).", "LDA single points on r²SCAN's structures, in the DFT code (18 atoms): 51 s on 16 vCPUs (AMD EPYC)."]}